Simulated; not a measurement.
{"formula": "Rh2Cm2O7", "space_group": "Fd-3m", "property": "Bader charges", "method": {"name": "r²SCAN, with Bader's analysis of the density", "program": "our DFT code", "known_error": "In our tests on over 100 crystals, our DFT code's and VASP's mean charges of an element differed by 0.01 e in the median, and by about 0.3 e at most, in perchlorates, where our DFT code's match a calculation with all the electrons."}, "notes": ["Sites are numbered by element in the order of the structure's list, and are given only where an element's atoms differ by 0.05 e or more.", "A Bader charge is not an oxidation state: in a salt it's usually smaller, and in an alloy it also counts how the atoms share the space.", "Our own script averages the atoms' charges, and gives any maximum of the density on a bond between two like atoms of a non-metal or metalloid to those atoms.", "Electrons between the atoms, as in an electride, count as an atom's unless the density has a maximum there.", "The values leave out spin–orbit coupling.", "The remaining notes are on the crystal's structure and ground state.", "Nearly all the compounds of Cm from which the hull is built are copies of like elements' compounds, so a missing competing phase is likelier than usual.", "Without a U, r²SCAN can turn an insulating oxide or halide with moments into a metal.", "The magnetic orders were compared without spin–orbit coupling, which is strong on Rh, and can change which is lowest.", "r²SCAN can give a metal moments that are too large, or that the real one lacks, and can choose the wrong order."], "caution": "The crystal's structure or ground state is in some doubt; see the notes after the results.", "values": {"mean_charges_e": {"Rh": 1.63, "Cm": 2.16, "O": -1.08}, "charges_of_unlike_sites_e": {"O1": -1.32, "O2": -1.04}, "mean_basin_volumes_Å3": {"Rh": 11.4, "Cm": 16.1, "O": 11.6}}, "structure": {"origin_choice": 2, "cell": {"a": 10.291}, "sites": [["Rh", "16c", 0, 0, 0], ["Cm", "16d", 0.5, 0.5, 0.5], ["O", "8b", 0.375, 0.375, 0.375], ["O", "48f", 0.3326, 0.125, 0.125]], "relaxed_in": "r²SCAN", "starting_structure": "a guess, made by putting other elements into another crystal's structure, with its cell estimated from like compounds, by learned potentials and a fit to DFT's volumes"}, "ground_state": {"method": "r²SCAN", "program": "our DFT code", "energy_above_hull_meV_per_atom": 0, "magnetic_order": "ferrimagnetic", "kind_of_order_is_decided_in_this_method": false}, "notes_on_the_results": {"notes": ["The remaining notes are on the crystal's structure and ground state.", "The magnetic order is undecided, since the lowest states are too close to rank with confidence."]}, "run_times": {"this_property": ["Our DFT code, r²SCAN single point with Bader charges (22 atoms, 432 k-points, spin-polarised): 51 s on 16 vCPUs (Intel Xeon)."]}}